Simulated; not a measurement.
{"subject": "Diffusion of Ge along the Σ9 (221)[1-10] symmetric tilt boundary of Au (fcc)", "series": ["Solutes and the host's own atoms diffusing along the Σ9 (221)[1-10] symmetric tilt boundary of Au (fcc), in which the moving element changes", "Diffusion of Ge along grain boundaries of Au (fcc), in which the boundary changes", "Diffusion of Ge along the Σ9 (221)[1-10] symmetric tilt boundary of metals, in which the host changes"], "method": "Plane-wave PAW r²SCAN, at a cutoff of 420 eV, with no spin–orbit coupling, zero-point energy, tunnelling or entropy. The periodic cell has 114 sites and one defect, 8.7 Å from its images. Its size is fixed, as are the atoms at its second boundary, 13.4 Å away. The perfect crystal's cell has 108 sites, and meshes that are about as dense. A learned potential proposed the defect's forms and the hops between them, some of several atoms at once, within about 4.5 Å of the boundary. An optimiser of ours then relaxed on r²SCAN's forces the forms that might be lowest, and the forms and saddles of the lowest routes, aiming at 0.03 eV/Å, on 5 k-points and with a Gaussian smearing of 0.25 eV. Those runs had no spin. Each relaxed hop was traced from end to end, in steps that move no atom by more than about 1 Å, so a short one may have no points but its ends and its top. No frequencies were calculated. Each energy is a single point on 28 k-points, with a search for lower electronic states, extrapolated from a smearing of 0.15 eV. There the program solves a few k-points and interpolates to the rest, and the search's trials take a coarser mesh. The other methods are such single points on r²SCAN's deciding structures, on 28 k-points, scaled to their own volume of Au: PBEsol (330 eV, lengths × 0.9893) and RPBE (330 eV, lengths × 1.0183). Lengths, charges and moments are r²SCAN's. A route is a chain of hops that carries Ge on without end, at least partly along the named direction, and its migration barrier is its highest point over that defect's lowest form. A guest and its vacancy or extra atom travel together, within about half the cell's width, so routes on which they part are left out. Each activation energy counts from the lowest state in its own cell, so where the boundary binds the mover it can have a higher one than the crystal and still carry more. An activation energy adds the cost of forming that defect from the lowest state of Ge in the same cell, with the host's atoms taken from or given to the perfect crystal.", "known_errors": "In random cases without a gap, a second search, twice as hard and on another potential, changed the easiest direction's value by 0.03 eV on average (2% of the mean value), and by over 0.1 eV in 4 of 32, and the other direction's by 0.02 eV on average (1% of the mean value), and by over 0.1 eV in 3 of 32. In tests, mostly of metals' grain boundaries, a new search in a cell of about twice the area changed the easiest direction's value by 0.15 eV on average (8% of the mean value), and by over 0.1 eV in 7 of 12, and the other direction's by 0.13 eV on average (6% of the mean value), and by over 0.1 eV in 3 of 11. One ordered boundary or interface at 0 K isn't a real one, which is more disordered and has many routes.", "lab_check": "This sort missed its lab check, of activation energies in metals. Differences between guests in one metal were off by 0.41 eV, or 148% of their measured size. Differences between metals' self-diffusion were off by 0.50 eV, or 54% of their measured size. Most guests' measurements are of the triple product, which includes segregation, and were compared with the route's top over the guest in the perfect crystal. The median of three of our higher-energy boundaries stood for a polycrystal. Each was taken in its easiest direction, though a real polycrystal needs the harder ones too.", "clean_boundary": {"method": "r²SCAN", "crystal": "fcc", "sigma": 9, "disorientation_deg": 38.94, "energy_J_m2": 0.301, "excess_volume_A": 0.35, "work_of_separation_J_m2": 1.64, "roomiest_hole_radius_A": 2.25, "roomiest_hole_radius_in_the_bulk_A": 2.06, "repeat_in_coincidence_cells": 1, "found_by": "A search of 3,316 trials on interatomic potentials, ranked by the learned PET-MAD, varied the grains' slide, the boundary's number of atoms and its repeat, at the crystal's composition. r²SCAN relaxed the lowest candidates, and this is the lowest of those that ended soundly, or the simplest that ties with it."}, "doubts": ["Some of these results are doubtful; see the notes after them."], "in_the_perfect_crystal": [{"defect": "Ge on a site", "searched": {"PET-MAD": {"starts": 5, "forms": 1}, "r²SCAN": {"forms": 1}}, "forms": [{"form": "A", "Ge": {"neighbours_A": {"Au": [2.89, 2.9, 2.9, 2.91, 2.91, 2.91, 2.91, 2.92, 2.92, 2.93, 2.93, 2.93]}, "next_atom_beyond_those_A": 4.11, "Voronoi_volume_A3": 17.5, "from_the_nearest_Au_site_A": 0.02, "Bader_charge_e": 0.49}, "over_the_lowest_form_eV": {"r²SCAN": 0.0}}], "lowest_form_over_the_lowest_state_of_Ge_here_eV": {"r²SCAN": 0.0, "PBEsol": 0.0, "RPBE": 0.0}}, {"defect": "Ge in place of Au, with one Au vacancy", "searched": {"PET-MAD": {"starts": 20, "forms": 5, "paths": 8}, "r²SCAN": {"forms": 1, "paths": 2}}, "forms": [{"form": "A", "Ge": {"neighbours_A": {"Au": [2.73, 2.74, 2.74, 2.75, 2.92, 2.94, 3.04, 3.05, 3.05, 3.05, 3.06]}, "next_atom_beyond_those_A": 3.92, "Voronoi_volume_A3": 18.7, "from_the_nearest_Au_site_A": 0.25, "Bader_charge_e": 0.53}, "emptiest_Au_site_before_it_was_emptied": {"neighbours_A": {"Au": [2.92, 2.92, 2.92, 2.92, 2.92, 2.92, 2.92, 2.92, 2.92, 2.92, 2.92, 2.92]}, "next_atom_beyond_those_A": 4.12, "Voronoi_volume_A3": 17.5}, "nearest_atom_to_that_site_now_A": 2.66, "Ge_to_that_A": 2.66, "over_the_lowest_form_eV": {"r²SCAN": 0.0}}], "lowest_form_over_the_lowest_state_of_Ge_here_eV": {"r²SCAN": 0.31, "PBEsol": 0.49, "RPBE": 0.23}, "main_hops": [{"hop": 1, "between_forms": ["A", "A"], "atoms_that_move_A": [["Ge", 2.41]], "Ge_at_the_top": {"neighbours_A": {"Au": [2.54, 2.54, 2.55, 2.55]}, "next_atom_beyond_those_A": 3.2, "Voronoi_volume_A3": 21.0, "Bader_charge_e": 0.65}, "top_over_its_two_ends_eV": {"r²SCAN": [0.14, 0.14]}, "top_over_the_lowest_form_eV": {"r²SCAN": 0.14}}, {"hop": 2, "between_forms": ["A", "A"], "atoms_that_move_A": [["Au", 2.76]], "Au_at_the_top": {"neighbours_A": {"Ge": [2.51], "Au": [2.7, 2.72, 2.76, 2.98, 2.99]}, "next_atom_beyond_those_A": 3.36, "Voronoi_volume_A3": 21.7, "Bader_charge_e": -0.1}, "top_over_its_two_ends_eV": {"r²SCAN": [0.35, 0.35]}, "top_over_the_lowest_form_eV": {"r²SCAN": 0.35}}], "lowest_route_in_any_direction": {"hops_in_a_repeat": 4, "repeat_A": 2.91, "highest_hop": 2, "migration_barrier_eV": {"r²SCAN": 0.35, "PBEsol": 0.53, "RPBE": 0.35}}}, {"defect": "Ge as an interstitial, or on a site beside an interstitial Au atom", "not_calculated": "The learned potential put this defect's forms, and any routes that it found, over 1 eV above another's."}], "at_the_boundary": [{"defect": "Ge on a site", "searched": {"PET-MAD": {"starts": 22, "forms": 6}, "r²SCAN": {"forms": 2}}, "forms": [{"form": "A", "Ge": {"height_A": 1.28, "neighbours_A": {"Au": [2.61, 2.75, 2.77, 2.78, 2.88, 2.89, 2.91, 2.92, 3.05, 3.05]}, "next_atom_beyond_those_A": 3.7, "Voronoi_volume_A3": 18.3, "from_the_nearest_Au_site_A": 0.09, "Bader_charge_e": 0.56}, "over_the_lowest_form_eV": {"r²SCAN": 0.0}}, {"form": "B", "Ge": {"height_A": 0.68, "neighbours_A": {"Au": [2.62, 2.75, 2.76, 2.77, 2.78, 2.79, 2.9, 2.91, 2.94, 2.96]}, "next_atom_beyond_those_A": 4.02, "Voronoi_volume_A3": 17.2, "from_the_nearest_Au_site_A": 0.09, "Bader_charge_e": 0.54}, "over_the_lowest_form_eV": {"r²SCAN": 0.01}}], "lowest_form_over_the_lowest_state_of_Ge_here_eV": {"r²SCAN": 0.0, "PBEsol": 0.0, "RPBE": 0.0}}, {"defect": "Ge in place of Au, with one Au vacancy", "searched": {"PET-MAD": {"starts": 132, "forms": 149, "paths": 1650}, "r²SCAN": {"forms": 23, "paths": 24, "further_tops_looked_at": 115}}, "forms": [{"form": "A", "Ge": {"height_A": 0.84, "neighbours_A": {"Au": [2.64, 2.66, 2.67, 2.68, 2.69, 2.95, 2.96, 3.02, 3.02]}, "next_atom_beyond_those_A": 3.87, "Voronoi_volume_A3": 18.6, "from_the_nearest_Au_site_A": 0.23, "Bader_charge_e": 0.57}, "emptiest_Au_site_before_it_was_emptied": {"height_A": 3.32, "neighbours_A": {"Au": [2.84, 2.88, 2.88, 2.89, 2.92, 2.92, 2.93, 2.93, 2.94, 2.94, 2.96, 2.96]}, "next_atom_beyond_those_A": 4.07, "Voronoi_volume_A3": 17.5}, "nearest_atom_to_that_site_now_A": 2.63, "Ge_to_that_A": 2.63, "over_the_lowest_form_eV": {"r²SCAN": 0.0}}, {"form": "B", "Ge": {"height_A": 0.73, "neighbours_A": {"Au": [2.49, 2.54, 2.58, 2.67, 2.69, 2.74, 2.89, 3.2, 3.21]}, "next_atom_beyond_those_A": 3.67, "Voronoi_volume_A3": 16.7, "from_the_nearest_Au_site_A": 0.47, "Bader_charge_e": 0.62}, "emptiest_Au_site_before_it_was_emptied": {"height_A": 1.27, "neighbours_A": {"Au": [2.75, 2.86, 2.86, 2.88, 2.9, 2.9, 2.92, 2.92, 2.93, 2.93]}, "next_atom_beyond_those_A": 3.64, "Voronoi_volume_A3": 19.1}, "nearest_atom_to_that_site_now_A": 1.92, "Ge_to_that_A": 3.0, "host_atoms_well_off_their_sites": 1, "over_the_lowest_form_eV": {"r²SCAN": 0.05}}, {"form": "C", "Ge": {"height_A": 0.52, "neighbours_A": {"Au": [2.54, 2.54, 2.58, 2.61, 2.7, 2.87, 3.04]}, "next_atom_beyond_those_A": 3.41, "Voronoi_volume_A3": 19.4, "from_the_nearest_Au_site_A": 0.67, "Bader_charge_e": 0.64}, "emptiest_Au_site_before_it_was_emptied": {"height_A": 1.27, "neighbours_A": {"Au": [2.75, 2.86, 2.86, 2.88, 2.9, 2.9, 2.92, 2.92, 2.93, 2.93]}, "next_atom_beyond_those_A": 3.64, "Voronoi_volume_A3": 19.1}, "nearest_atom_to_that_site_now_A": 2.25, "Ge_to_that_A": 2.25, "host_atoms_well_off_their_sites": 1, "over_the_lowest_form_eV": {"r²SCAN": 0.1}}, {"form": "D", "Ge": {"height_A": 0.64, "neighbours_A": {"Au": [2.61, 2.65, 2.68, 2.69, 2.74, 2.75, 2.76, 2.77, 3.01]}, "next_atom_beyond_those_A": 3.69, "Voronoi_volume_A3": 16.6, "from_the_nearest_Au_site_A": 0.08, "Bader_charge_e": 0.58}, "emptiest_Au_site_before_it_was_emptied": {"height_A": 0.62, "neighbours_A": {"Au": [2.75, 2.84, 2.86, 2.86, 2.86, 2.86, 2.87, 2.87, 2.92, 2.92]}, "next_atom_beyond_those_A": 4.01, "Voronoi_volume_A3": 18.3}, "nearest_atom_to_that_site_now_A": 1.86, "Ge_to_that_A": 2.99, "host_atoms_well_off_their_sites": 1, "over_the_lowest_form_eV": {"r²SCAN": 0.15}}, {"form": "E", "Ge": {"height_A": 0.54, "neighbours_A": {"Au": [2.72, 2.73, 2.73, 2.74, 2.84, 2.86, 2.87, 2.92, 2.97]}, "next_atom_beyond_those_A": 3.99, "Voronoi_volume_A3": 20.4, "from_the_nearest_Au_site_A": 0.1, "Bader_charge_e": 0.54}, "emptiest_Au_site_before_it_was_emptied": {"height_A": 1.27, "neighbours_A": {"Au": [2.75, 2.86, 2.86, 2.88, 2.9, 2.9, 2.92, 2.92, 2.93, 2.93]}, "next_atom_beyond_those_A": 3.64, "Voronoi_volume_A3": 19.1}, "nearest_atom_to_that_site_now_A": 2.73, "Ge_to_that_A": 2.74, "over_the_lowest_form_eV": {"r²SCAN": 0.15}}, {"form": "F", "Ge": {"height_A": 0.76, "neighbours_A": {"Au": [2.61, 2.62, 2.66, 2.69, 2.75, 2.76, 2.8, 3.02, 3.22]}, "next_atom_beyond_those_A": 3.94, "Voronoi_volume_A3": 18.2, "from_the_nearest_Au_site_A": 0.19, "Bader_charge_e": 0.59}, "emptiest_Au_site_before_it_was_emptied": {"height_A": 2.5, "neighbours_A": {"Au": [2.85, 2.85, 2.86, 2.86, 2.92, 2.92, 2.92, 2.92, 2.96, 2.96, 3.0]}, "next_atom_beyond_those_A": 4.07, "Voronoi_volume_A3": 18.6}, "nearest_atom_to_that_site_now_A": 2.62, "Ge_to_that_A": 2.68, "over_the_lowest_form_eV": {"r²SCAN": 0.17}}, {"form": "G", "Ge": {"height_A": 0.53, "neighbours_A": {"Au": [2.47, 2.53, 2.57, 2.58, 2.58]}, "next_atom_beyond_those_A": 3.16, "Voronoi_volume_A3": 19.0, "from_the_nearest_Au_site_A": 1.52, "Bader_charge_e": 0.66}, "emptiest_Au_site_before_it_was_emptied": {"height_A": 0.62, "neighbours_A": {"Au": [2.75, 2.84, 2.86, 2.86, 2.86, 2.86, 2.87, 2.87, 2.92, 2.92]}, "next_atom_beyond_those_A": 4.01, "Voronoi_volume_A3": 18.3}, "nearest_atom_to_that_site_now_A": 1.53, "Ge_to_that_A": 1.53, "over_the_lowest_form_eV": {"r²SCAN": 0.21}}, {"form": "H", "Ge": {"height_A": 1.24, "neighbours_A": {"Au": [2.63, 2.75, 2.77, 2.79, 2.85, 2.88, 2.93, 3.0, 3.02, 3.07]}, "next_atom_beyond_those_A": 3.66, "Voronoi_volume_A3": 18.5, "from_the_nearest_Au_site_A": 0.15, "Bader_charge_e": 0.57}, "emptiest_Au_site_before_it_was_emptied": {"height_A": 1.27, "neighbours_A": {"Au": [2.75, 2.86, 2.86, 2.88, 2.9, 2.9, 2.92, 2.92, 2.93, 2.93]}, "next_atom_beyond_those_A": 3.64, "Voronoi_volume_A3": 19.1}, "nearest_atom_to_that_site_now_A": 2.55, "Ge_to_that_A": 5.12, "over_the_lowest_form_eV": {"r²SCAN": 0.27}}], "main_hops": [{"hop": 1, "between_forms": ["D", "G"], "atoms_that_move_A": [["Ge", 1.59], ["Au", 0.85]], "Ge_at_the_top": {"height_A": 0.68, "neighbours_A": {"Au": [2.51, 2.54, 2.55, 2.63, 2.74]}, "next_atom_beyond_those_A": 3.11, "Voronoi_volume_A3": 18.3, "Bader_charge_e": 0.61}, "top_over_its_two_ends_eV": {"r²SCAN": [0.12, 0.06]}, "top_over_the_lowest_form_eV": {"r²SCAN": 0.27}}, {"hop": 2, "between_forms": ["one that isn't listed", "F"], "atoms_that_move_A": [["Au", 2.37]], "Au_at_the_top": {"height_A": 0.36, "neighbours_A": {"Ge": [2.51], "Au": [2.83, 2.88, 2.9, 2.95, 2.99, 3.17, 3.21, 3.26, 3.27]}, "next_atom_beyond_those_A": 3.5, "Voronoi_volume_A3": 20.7, "Bader_charge_e": -0.08}, "top_over_the_lowest_form_eV": {"r²SCAN": 0.29}}, {"hop": 3, "between_forms": ["D", "F"], "atoms_that_move_A": [["Au", 2.42], ["Au", 1.11]], "Au_at_the_top": {"height_A": 1.14, "neighbours_A": {"Ge": [2.6], "Au": [2.73, 2.77, 2.79, 3.0, 3.11, 3.16, 3.19]}, "next_atom_beyond_those_A": 3.41, "Voronoi_volume_A3": 21.8, "Bader_charge_e": -0.07}, "top_over_its_two_ends_eV": {"r²SCAN": [0.2, 0.18]}, "top_over_the_lowest_form_eV": {"r²SCAN": 0.35}}, {"hop": 4, "between_forms": ["D", "B"], "atoms_that_move_A": [["Au", 2.61], ["Au", 1.37], ["Au", 1.13]], "Au_at_the_top": {"height_A": 0.43, "neighbours_A": {"Ge": [2.63], "Au": [2.72, 2.76, 2.79, 2.89, 2.94, 3.15, 3.34, 3.34]}, "next_atom_beyond_those_A": 3.38, "Voronoi_volume_A3": 20.7, "Bader_charge_e": -0.08}, "top_over_its_two_ends_eV": {"r²SCAN": [0.23, 0.33]}, "top_over_the_lowest_form_eV": {"r²SCAN": 0.38}}, {"hop": 5, "between_forms": ["H", "E"], "atoms_that_move_A": [["Au", 2.98], ["Ge", 2.83]], "Ge_at_the_top": {"height_A": 0.13, "neighbours_A": {"Au": [2.65, 2.71, 2.72, 2.77, 2.79, 2.82]}, "next_atom_beyond_those_A": 3.1, "Voronoi_volume_A3": 20.4, "Bader_charge_e": 0.58}, "top_over_its_two_ends_eV": {"r²SCAN": [0.16, 0.28]}, "top_over_the_lowest_form_eV": {"r²SCAN": 0.43}}], "lowest_route_along_[1-10]": {"hops_in_a_repeat": 8, "repeat_A": {"[1-10]": 2.92, "[11-4]": 0.0}, "highest_hop": 3, "migration_barrier_eV": {"r²SCAN": 0.35, "PBEsol": 0.35, "RPBE": 0.36}}, "lowest_route_along_[11-4]": {"hops_in_a_repeat": 24, "repeat_A": {"[1-10]": 2.92, "[11-4]": 8.75}, "highest_hop": 5, "migration_barrier_eV": {"r²SCAN": 0.43, "PBEsol": 0.46, "RPBE": 0.41}}}, {"defect": "Ge as an interstitial, or on a site beside an interstitial Au atom", "searched": {"PET-MAD": {"starts": 141, "forms": 45, "paths": 922}, "r²SCAN": {"forms": 5, "paths": 6, "further_tops_looked_at": 13}}, "forms": [{"form": "A", "Ge": {"height_A": 0.54, "neighbours_A": {"Au": [2.47, 2.53, 2.54, 2.62, 2.66, 2.67, 2.72, 2.73]}, "next_atom_beyond_those_A": 3.61, "Voronoi_volume_A3": 15.3, "from_the_nearest_Au_site_A": 2.09, "Bader_charge_e": 0.65}, "over_the_lowest_form_eV": {"r²SCAN": 0.0}}, {"form": "B", "Ge": {"height_A": 0.17, "neighbours_A": {"Au": [2.52, 2.53, 2.6, 2.61, 2.61, 2.76]}, "next_atom_beyond_those_A": 3.19, "Voronoi_volume_A3": 17.2, "from_the_nearest_Au_site_A": 0.79, "Bader_charge_e": 0.65}, "Au_atom_farthest_off_a_site": {"height_A": 0.62, "neighbours_A": {"Ge": [2.52], "Au": [2.6, 2.61, 2.79, 2.84, 2.85, 2.87, 3.01]}, "next_atom_beyond_those_A": 3.34, "Voronoi_volume_A3": 17.6, "from_the_nearest_Au_site_A": 1.84}, "Ge_to_that_A": 2.52, "host_atoms_well_off_their_sites": 1, "over_the_lowest_form_eV": {"r²SCAN": 0.47}}, {"form": "C", "Ge": {"height_A": 0.75, "neighbours_A": {"Au": [2.49, 2.5, 2.55, 2.56, 2.64]}, "next_atom_beyond_those_A": 3.11, "Voronoi_volume_A3": 17.7, "from_the_nearest_Au_site_A": 0.67, "Bader_charge_e": 0.69}, "Au_atom_farthest_off_a_site": {"height_A": 0.23, "neighbours_A": {"Au": [2.68, 2.7, 2.71, 2.72, 2.75, 2.76, 2.93, 2.95, 3.08]}, "next_atom_beyond_those_A": 3.46, "Voronoi_volume_A3": 17.7, "from_the_nearest_Au_site_A": 1.77}, "Ge_to_that_A": 4.42, "host_atoms_well_off_their_sites": 3, "over_the_lowest_form_eV": {"r²SCAN": 0.48}}, {"form": "D", "Ge": {"height_A": 0.69, "neighbours_A": {"Au": [2.62, 2.62, 2.62, 2.67, 2.7, 2.87, 2.9, 2.92, 3.12, 3.32]}, "next_atom_beyond_those_A": 3.92, "Voronoi_volume_A3": 17.2, "from_the_nearest_Au_site_A": 0.14, "Bader_charge_e": 0.59}, "Au_atom_farthest_off_a_site": {"height_A": 0.59, "neighbours_A": {"Au": [2.62, 2.67, 2.7, 2.71, 2.73, 2.74, 2.78, 2.87]}, "next_atom_beyond_those_A": 3.35, "Voronoi_volume_A3": 17.1, "from_the_nearest_Au_site_A": 2.08}, "Ge_to_that_A": 3.94, "host_atoms_well_off_their_sites": 1, "over_the_lowest_form_eV": {"r²SCAN": 0.54}}], "main_hops": [{"hop": 1, "between_forms": ["A", "A"], "atoms_that_move_A": [["Ge", 2.92]], "Ge_at_the_top": {"height_A": 0.62, "neighbours_A": {"Au": [2.43, 2.44, 2.6, 2.61, 2.63, 2.66, 2.68]}, "next_atom_beyond_those_A": 3.5, "Voronoi_volume_A3": 16.1, "Bader_charge_e": 0.66}, "top_over_its_two_ends_eV": {"r²SCAN": [0.36, 0.36]}, "top_over_the_lowest_form_eV": {"r²SCAN": 0.36}}, {"hop": 2, "between_forms": ["C", "A"], "atoms_that_move_A": [["Ge", 2.28], ["Au", 1.92], ["Au", 1.89], ["Au", 1.74], ["Au", 0.95]], "Ge_at_the_top": {"height_A": 0.64, "neighbours_A": {"Au": [2.49, 2.52, 2.56, 2.66, 2.7, 2.79, 2.86]}, "next_atom_beyond_those_A": 3.16, "Voronoi_volume_A3": 16.8, "Bader_charge_e": 0.66}, "top_over_its_two_ends_eV": {"r²SCAN": [0.17, 0.65]}, "top_over_the_lowest_form_eV": {"r²SCAN": 0.65}}, {"hop": 3, "between_forms": ["D", "B"], "atoms_that_move_A": [["Au", 2.72], ["Au", 2.58], ["Au", 1.95], ["Ge", 0.92]], "Ge_at_the_top": {"height_A": 0.23, "neighbours_A": {"Au": [2.52, 2.54, 2.54, 2.67, 2.67, 2.82, 3.01, 3.11, 3.13]}, "next_atom_beyond_those_A": 3.57, "Voronoi_volume_A3": 17.0, "Bader_charge_e": 0.63}, "top_over_its_two_ends_eV": {"r²SCAN": [0.24, 0.31]}, "top_over_the_lowest_form_eV": {"r²SCAN": 0.78}}], "lowest_route_along_[1-10]": {"hops_in_a_repeat": 1, "repeat_A": {"[1-10]": 2.92, "[11-4]": 0.0}, "highest_hop": 1, "migration_barrier_eV": {"r²SCAN": 0.36, "PBEsol": 0.45, "RPBE": 0.33}}, "lowest_route_along_[11-4]": {"highest_hop": 3, "migration_barrier_eV": {"r²SCAN": 0.78, "PBEsol": 1.0, "RPBE": 0.71}}}], "result": {"in the perfect crystal": {"carried_in_r²SCAN_by": "Ge in place of Au, with one Au vacancy", "activation_energy_eV": {"r²SCAN": 0.65, "PBEsol": 1.02, "RPBE": 0.58}}, "along [1-10]": {"carried_in_r²SCAN_by": "Ge as an interstitial, or on a site beside an interstitial Au atom", "activation_energy_eV": {"r²SCAN": 0.51, "PBEsol": 0.7, "RPBE": 0.53}}, "along [11-4]": {"carried_in_r²SCAN_by": "Ge in place of Au, with one Au vacancy", "activation_energy_eV": {"r²SCAN": 0.66, "PBEsol": 0.9, "RPBE": 0.59}}, "segregation_energy_eV_negative_if_bound": {"r²SCAN": -0.35, "PBEsol": -0.39, "RPBE": -0.24}, "easiest_top_over_the_lowest_state_in_the_perfect_crystal_eV": {"r²SCAN": 0.16, "PBEsol": 0.31, "RPBE": 0.29}, "easiest_direction_less_the_perfect_crystal_eV": {"r²SCAN": -0.15, "PBEsol": -0.32, "RPBE": -0.06}, "agreement": "The methods agree on the sign. In r²SCAN, PBEsol and RPBE the activation energy is lower along the boundary. They span 0.26 eV, or 81% of the largest.", "with_the_segregation_energy_counted": {"about": "That difference plus the segregation energy is the change in the activation energy of the flux of Ge, while it's dilute and in equilibrium with the perfect crystal. A strongly bound one soon fills its sites, and then gains less.", "easiest_direction_less_the_perfect_crystal_eV": {"r²SCAN": -0.5, "PBEsol": -0.71, "RPBE": -0.3}, "agreement": "The methods agree on the sign. In r²SCAN, PBEsol and RPBE that flux has a lower activation energy along the boundary. They span 0.41 eV, or 58% of the largest."}, "log10_rates": {"about": "The common logarithm of (kT/h) exp(−E/kT), per second, with that activation energy as E. The prefactor is assumed, and entropies and correlation are left out, so it may be off by a few powers of ten.", "at_100_C": {"easiest direction": {"r²SCAN": 6.0, "PBEsol": 3.4, "RPBE": 5.7, "spread": 2.6}, "perfect crystal": {"r²SCAN": 4.1, "PBEsol": -0.9, "RPBE": 5.1, "spread": 6.0}}, "at_400_C": {"easiest direction": {"r²SCAN": 9.3, "PBEsol": 7.9, "RPBE": 9.2, "spread": 1.4}, "perfect crystal": {"r²SCAN": 8.3, "PBEsol": 5.5, "RPBE": 8.8, "spread": 3.3}}}}, "structures": {"of": "Ge as an interstitial, or on a site beside an interstitial Au atom, at the boundary, relaxed in r²SCAN", "cell_A": [[8.7493, 0.0, 0.0], [0.0, 8.7493, 0.0], [0.0, 0.0, 26.8131]], "boundary_at_z_A": 13.41, "symbols": "Au Au Au Au Au Au Au Au Au Au Au Au Au Au Au Au Au Au Au Au Au Au Au Au Au Au Au Au Au Au Au Au Au Au Au Au Au Au Au Au Au Au Au Au Au Au Au Au Au Au Au Au Au Au Au Au Au Au Au Au Au Au Au Au Au Au Au Au Au Au Au Au Au Au Au Au Au Au Au Au Au Au Au Au Au Au Au Au Au Au Au Au Au Au Au Au Au Au Au Au Au Au Au Au Au Au Au Au Au Au Au Au Au Au Ge", "lowest_form_A": [[2.19, 2.27, 0.62], [0.73, 4.65, 1.27], [2.19, 7.1, 1.82], [0.73, 2.72, 25.0], [2.19, 0.27, 25.54], [0.73, 6.65, 26.2], [5.1, 2.27, 0.62], [3.65, 4.65, 1.27], [5.1, 7.1, 1.82], [3.65, 2.72, 25.0], [5.1, 0.27, 25.54], [3.65, 6.65, 26.2], [8.02, 2.27, 0.62], [6.56, 4.65, 1.27], [8.02, 7.1, 1.82], [6.56, 2.72, 25.0], [8.02, 0.27, 25.54], [6.56, 6.65, 26.2], [0.73, 0.69, 2.48], [2.19, 3.14, 3.3], [0.72, 5.62, 3.95], [2.19, 8.03, 4.57], [0.72, 1.67, 5.27], [2.19, 4.15, 5.97], [0.72, 6.58, 6.64], [2.19, 0.24, 7.33], [0.72, 2.66, 7.93], [2.21, 5.15, 8.69], [0.72, 7.53, 9.37], [2.2, 1.22, 10.04], [0.72, 3.6, 10.52], [2.22, 6.13, 11.52], [0.71, 8.56, 12.08], [2.22, 2.13, 12.8], [0.73, 6.7, 14.1], [2.28, 4.11, 14.84], [0.72, 1.64, 15.28], [2.21, 8.09, 16.0], [0.73, 5.63, 16.78], [2.19, 3.14, 17.47], [0.73, 0.74, 18.08], [2.18, 7.08, 18.79], [0.73, 4.63, 19.49], [2.19, 2.2, 20.16], [0.73, 8.52, 20.82], [2.19, 6.06, 21.51], [0.73, 3.66, 22.24], [2.19, 1.24, 22.86], [0.73, 7.52, 23.51], [2.19, 5.07, 24.33], [3.65, 0.7, 2.48], [5.1, 3.15, 3.31], [3.65, 5.62, 3.96], [5.1, 8.04, 4.58], [3.65, 1.69, 5.31], [5.1, 4.14, 6.01], [3.65, 6.59, 6.66], [5.1, 0.26, 7.37], [3.63, 2.71, 8.04], [5.1, 5.14, 8.77], [3.65, 7.55, 9.42], [5.09, 1.27, 10.08], [3.64, 3.72, 10.84], [5.09, 6.06, 11.6], [3.64, 8.54, 12.16], [5.09, 2.18, 12.79], [3.64, 6.53, 14.03], [5.1, 4.14, 14.71], [3.66, 1.64, 15.25], [5.1, 8.05, 15.96], [3.66, 5.65, 16.79], [5.11, 3.16, 17.41], [3.65, 0.74, 18.06], [5.1, 7.09, 18.79], [3.65, 4.63, 19.48], [5.1, 2.2, 20.14], [3.64, 8.52, 20.82], [5.1, 6.06, 21.51], [3.64, 3.66, 22.23], [5.1, 1.24, 22.85], [3.64, 7.52, 23.51], [5.1, 5.07, 24.33], [6.56, 0.7, 2.49], [8.02, 3.14, 3.3], [6.55, 5.62, 3.96], [8.01, 8.03, 4.57], [6.55, 1.69, 5.31], [8.0, 4.15, 5.98], [6.54, 6.59, 6.66], [8.0, 0.24, 7.33], [6.55, 2.71, 8.04], [7.98, 5.15, 8.69], [6.54, 7.55, 9.41], [7.98, 1.22, 10.04], [6.54, 3.71, 10.84], [7.96, 6.12, 11.51], [6.53, 8.53, 12.16], [7.96, 2.12, 12.8], [6.56, 6.52, 14.03], [7.91, 4.11, 14.84], [6.53, 1.64, 15.25], [8.0, 8.08, 16.0], [6.55, 5.64, 16.79], [8.02, 3.14, 17.47], [6.56, 0.74, 18.06], [8.02, 7.08, 18.79], [6.56, 4.63, 19.48], [8.02, 2.2, 20.16], [6.56, 8.52, 20.82], [8.02, 6.06, 21.51], [6.56, 3.66, 22.23], [8.02, 1.24, 22.86], [6.56, 7.52, 23.51], [8.02, 5.07, 24.33], [0.72, 4.39, 12.86]], "top_of_the_easiest_route_A": [[2.19, 2.27, 0.62], [0.73, 4.65, 1.27], [2.19, 7.1, 1.82], [0.73, 2.72, 25.0], [2.19, 0.27, 25.54], [0.73, 6.65, 26.2], [5.1, 2.27, 0.62], [3.65, 4.65, 1.27], [5.1, 7.1, 1.82], [3.65, 2.72, 25.0], [5.1, 0.27, 25.54], [3.65, 6.65, 26.2], [8.02, 2.27, 0.62], [6.56, 4.65, 1.27], [8.02, 7.1, 1.82], [6.56, 2.72, 25.0], [8.02, 0.27, 25.54], [6.56, 6.65, 26.2], [0.73, 0.7, 2.48], [2.19, 3.16, 3.3], [0.72, 5.64, 3.95], [2.18, 8.08, 4.56], [0.72, 1.74, 5.29], [2.18, 4.17, 5.98], [0.71, 6.64, 6.62], [2.17, 0.35, 7.3], [0.71, 2.76, 8.06], [2.17, 5.18, 8.65], [0.65, 7.69, 9.27], [2.17, 1.28, 10.09], [0.67, 3.74, 10.81], [2.16, 6.44, 11.16], [0.64, 8.55, 12.2], [2.18, 2.02, 12.84], [0.67, 6.44, 14.03], [2.18, 3.86, 15.09], [0.66, 1.49, 15.24], [2.18, 7.96, 15.95], [0.71, 5.57, 16.8], [2.18, 3.03, 17.62], [0.72, 0.64, 18.05], [2.18, 7.01, 18.79], [0.71, 4.58, 19.51], [2.18, 2.12, 20.23], [0.72, 8.46, 20.82], [2.18, 6.02, 21.53], [0.72, 3.63, 22.25], [2.18, 1.2, 22.88], [0.72, 7.5, 23.51], [2.19, 5.06, 24.34], [3.64, 0.7, 2.48], [5.1, 3.17, 3.3], [3.64, 5.64, 3.95], [5.1, 8.08, 4.57], [3.64, 1.74, 5.29], [5.1, 4.19, 6.01], [3.64, 6.64, 6.62], [5.12, 0.35, 7.31], [3.64, 2.76, 8.06], [5.09, 5.2, 8.75], [3.69, 7.69, 9.28], [5.1, 1.31, 10.08], [3.66, 3.73, 10.82], [5.09, 6.12, 11.53], [3.69, 8.54, 12.2], [5.12, 2.17, 12.79], [3.68, 6.43, 14.03], [5.11, 4.06, 14.77], [3.69, 1.49, 15.24], [5.11, 7.96, 15.94], [3.65, 5.57, 16.8], [5.09, 3.07, 17.43], [3.65, 0.64, 18.04], [5.11, 7.02, 18.78], [3.66, 4.58, 19.51], [5.1, 2.14, 20.13], [3.64, 8.46, 20.81], [5.11, 6.03, 21.52], [3.65, 3.63, 22.25], [5.1, 1.21, 22.85], [3.65, 7.5, 23.51], [5.11, 5.06, 24.33], [6.56, 0.7, 2.47], [8.02, 3.17, 3.3], [6.56, 5.65, 3.96], [8.01, 8.08, 4.57], [6.56, 1.75, 5.29], [8.01, 4.19, 6.01], [6.55, 6.64, 6.67], [7.98, 0.35, 7.31], [6.55, 2.79, 8.06], [8.01, 5.2, 8.75], [6.54, 7.61, 9.4], [7.99, 1.31, 10.08], [6.54, 3.76, 10.88], [7.99, 6.11, 11.53], [6.54, 8.52, 12.17], [7.98, 2.18, 12.79], [6.55, 6.42, 13.99], [7.99, 4.06, 14.78], [6.55, 1.58, 15.23], [7.99, 7.96, 15.94], [6.55, 5.56, 16.77], [8.03, 3.07, 17.44], [6.56, 0.67, 18.02], [8.0, 7.02, 18.78], [6.56, 4.56, 19.47], [8.02, 2.14, 20.14], [6.56, 8.48, 20.8], [8.01, 6.03, 21.52], [6.56, 3.62, 22.22], [8.02, 1.21, 22.85], [6.56, 7.51, 23.51], [8.02, 5.06, 24.33], [2.15, 4.62, 12.78]]}, "notes_on_the_results": {"doubts": ["For Ge in place of Au, with one Au vacancy, at the boundary: in this narrow cell it can travel through its periodic image, by a closed row of displaced atoms or by leaving a part of itself behind, which is no lone defect's route. Such forms, and the hops whose proposed paths do so, were set aside. ", "For Ge as an interstitial, or on a site beside an interstitial Au atom, at the boundary: its highest hop along [11-4] moves 4 atoms at once, by 8.2 Å in all, in a cell only 8.7 Å wide, so its barrier may depend on that width."]}, "run_times": ["search for forms and paths on the learned potential PET-MAD, 38 runs (107 to 115 atoms): 2 to 874 s each on 8 vCPUs (AMD EPYC, Intel Xeon).", "search for forms and paths on the learned potential PET-MAD, 3 runs (113 to 115 atoms): 1,537 to 5,684 s each on 16 vCPUs (AMD EPYC).", "r²SCAN relaxations of forms, paths and saddles in the DFT code, 119 runs (107 to 115 atoms): 88 to 9,515 s each on 8 vCPUs (AMD EPYC, AMD EPYC 9755, Intel Xeon).", "r²SCAN single point, with a search for lower electronic states, in the DFT code, 15 runs (107 to 115 atoms): 30 to 42 s each on one H200.", "PBEsol stresses of the perfect crystal, for its lattice, in the DFT code (1 atoms): 5 s on 16 vCPUs (AMD EPYC).", "PBEsol single point, with a search for lower electronic states, in the DFT code, 12 runs (107 to 115 atoms): 17 to 27 s each on one H200.", "RPBE stresses of the perfect crystal, for its lattice, in the DFT code (1 atoms): 8 s on 16 vCPUs (AMD EPYC).", "RPBE single point, with a search for lower electronic states, in the DFT code, 11 runs (107 to 115 atoms): 14 to 25 s each on one H200.", "r²SCAN single point, with a search for lower electronic states, in the DFT code, 13 runs (107 to 114 atoms): 34 to 44 s each on one H100.", "PBEsol single point, with a search for lower electronic states, in the DFT code, 4 runs (107 to 113 atoms): 18 to 21 s each on one H100.", "RPBE single point, with a search for lower electronic states, in the DFT code, 5 runs (107 to 113 atoms): 13 to 20 s each on one H100."]}